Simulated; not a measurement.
{"material": "Pmc2₁ AlGaN₂(100) [wurtzite (11-20)] on P-4m2 Ga₂AsP(100) [zincblende (110)]", "family": "junctions of semiconductors and insulators", "design": {"substrate": "Ga2AsP", "film": "AlGaN2", "fit": 1}, "method": "One abrupt interface between two stoichiometric slabs in vacuum, at 0 K, with the film strained to the substrate. Indices are on the axes of each space group's standard setting. Each crystal was relaxed beforehand in r²SCAN+rVV10 in VASP. The learned potential PET-MAD ranked its faces and endings, and with D3 chose the arrangement, and but for magnetic metals and some other magnets set the film's thinning and inner displacements and each slab's far face, which DFT holds as they are. r²SCAN+rVV10 in our DFT code (PAW, 480 eV, dipole correction) relaxed up to 6 Å on each side of the interface, and the same atoms of each slab alone, for up to three pairs of endings. The values are those of the pair with the highest work of separation less the cost of its two cuts, which is the potential's less what the bare slabs gain in DFT. Band edges are those of the unstrained bulk crystals in HSE06, plus any spin–orbit shift from r²SCAN in VASP, lined up by the atoms' potentials in each slab's middle, and followed to the interface along any field there.", "check_against_measurements": {"summary": "The valence offsets were compared with published measurements on 103 pairs, whatever face was measured, and the conduction offsets on 40, many of them derived from measured gaps. They were 0.91 and 0.93 eV off (root mean square). Half of the valence offsets were within 0.38 eV, but 19 missed by over 1 eV, and the worst by 3.9 eV. Sorted afterwards, those with a face that is said to be made neutral by a partly filled plane, or with a warning of a field, did no better than predicting no change, and those with a gap of over 6 eV were about 1.2 eV off. The work and the dipole are unchecked. About a fifth of the library was added after this comparison: most of its magnets, ordered alloys and semimetals, every crystal of over 24 atoms, and those with Pr, Nd or a noble gas.", "properties": {"valence offset": {"bar": "missed, with a mean error in a change of 0.92 eV, against a bar of 0.35 and 1.76 for predicting no change", "least_change_taken_as_resolved": "0.95 eV"}, "conduction offset": {"bar": "missed, with a mean error in a change of 0.70 eV, against a bar of 0.35 and 1.42 for predicting no change", "least_change_taken_as_resolved": "0.95 eV"}}}, "warnings": ["Under this face, Ga₂AsP's ordered cell has planes with unlike shares of As and P, where a random alloy's are alike. So its bare levels and the values belong to this ordering and ending, and needn't be the alloy's.", "Under this face, AlGaN₂'s ordered cell has planes with unlike shares of Ga and Al, where a random alloy's are alike. So its bare levels and the values belong to this ordering and ending, and needn't be the alloy's.", "Ga₂AsP is a small ordered cell, which stands for a crystal whose mixed atoms are usually disordered. Its gap and band edges may differ from a random one's by a few tenths of an eV.", "AlGaN₂ is a small ordered cell, which stands for a crystal whose mixed atoms are usually disordered. Its gap and band edges may differ from a random one's by a few tenths of an eV.", "Nothing tests how far the two crystals would react in time, or whether this interface could be grown. Other faces, endings or oxygen contents can give very different values."], "substrate": {"formula": "Ga2AsP", "space_group": "P-4m2", "lattice_lengths_A": [3.912, 3.912, 5.561], "face": "(100)", "cells_in_the_ending": 1, "outer_planes_before_relaxing": "GaP, GaAs at 2.0 Å", "on_the_relaxed_bare_face": "each element's outermost atom lies at a depth of 0.0 Å for P, 0.5 Å for Ga and 2.1 Å for As", "hse06_gap_eV": 1.76, "r2scan_rvv10_gap_without_spin_orbit_coupling_eV": 1.45, "spin_orbit_coupling_included": true, "bare_ionisation_energy_eV": 5.4, "bare_electron_affinity_eV": 3.64}, "film": {"formula": "AlGaN2", "space_group": "Pmc2_1", "lattice_lengths_A": [3.141, 5.435, 5.088], "face": "(100)", "cells_in_the_ending": 1, "outer_planes_before_relaxing": "Ga₂N₂, Al₂N₂ at 1.6 Å", "on_the_relaxed_bare_face": "each element's outermost atom lies at a depth of 0.0 Å for N, 0.2 Å for Ga and 1.4 Å for Al", "note": "The lattice lengths are the unstrained crystal's, and the bare levels the strained film's.", "hse06_gap_eV": 4.39, "r2scan_rvv10_gap_without_spin_orbit_coupling_eV": 3.55, "spin_orbit_coupling_included": true, "bare_ionisation_energy_eV": 7.08, "bare_electron_affinity_eV": 2.69}, "fit": "3 cells of AlGaN₂(100) on 4 of Ga₂AsP(100), with [010] along [001], in 87.0 Å² and 240 atoms; the film is strained by +2.5% and +2.3% in the plane and −1.2% along its normal", "values": {"valence_offset_eV": -1.95, "conduction_offset_eV": 0.68, "work_of_separation_J_per_m2": 1.37, "shortest_distance_across_A": 1.79, "interface_dipole_eV": -0.27, "alignment": "straddling (type I), with the lower conduction edge in Ga₂AsP and the higher valence edge in Ga₂AsP"}, "standard_errors": {}, "definitions": {"valence_offset_eV": "The film's valence edge less the substrate's.", "conduction_offset_eV": "The film's conduction edge less the substrate's.", "work_of_separation_J_per_m2": "The energy to part the interface into two relaxed slabs, with the film still strained.", "shortest_distance_across_A": "The shortest distance between an atom of the substrate and one of the film.", "interface_dipole_eV": "How far joining raises the film's levels against the substrate's, from where a common vacuum level puts them."}, "search": ["the learned potential PET-MAD, with D3's dispersion, relaxed 32 placings of 4 pairs of endings, and has a work of separation of 1.34 J/m² for this one", "Ga₂AsP ends, before relaxing and in one cell of its face, in GaP, GaAs at 2.0 Å", "AlGaN₂ ends, before relaxing and in one cell of its face, in Ga₂N₂, Al₂N₂ at 1.6 Å", "Ga₂AsP's indices are on its ordered cell's axes, and its (100) is the (110) face of its parent zincblende", "AlGaN₂'s indices are on its ordered cell's axes, and its (100) is the (11-20) face of its parent wurtzite"], "other_endings": ["in the same DFT with AlGaN₂ ending in Al₂N₂, Ga₂N₂ at 1.6 Å, which ranks 0.13 J/m² behind: valence offset −1.99 eV, conduction offset +0.63 eV, dipole −0.62 eV and work of separation 1.24 J/m², with a bare ionisation energy of 6.77 eV for AlGaN₂ and N–P nearest across (its joined cell's furthest atom, of Ga, moved 1.16 Å)", "in the same DFT with Ga₂AsP ending in GaAs, GaP at 2.0 Å, which ranks 0.25 J/m² behind: valence offset −1.81 eV, conduction offset +0.82 eV, dipole −0.11 eV and work of separation 1.11 J/m², with a bare ionisation energy of 5.38 eV for Ga₂AsP and N–Ga nearest across (its joined cell's furthest atom, of Ga, moved 0.63 Å)"], "bonding": "shortest distance across 1.79 Å (N–P, the film's atom first); contacts within 1.17 times their covalent radii and 0.7 Å of both atoms' shortest: N–P 2.3 per nm² at 1.79–1.82 Å, N–Ga 3.4 per nm² at 1.94–2.05 Å, Ga–P 3.4 per nm² at 2.31–2.37 Å, Ga–Ga 2.3 per nm² at 2.33–2.43 Å", "structure": {"cell_A": [[0.0, 5.561, 0.0], [-15.649, 0.0, 0.0], [0.0, 0.0, 53.76]], "symbols": "Ga As Ga P Ga As Ga P Ga As Ga P Ga As Ga P Ga As Ga P Ga As Ga P Ga As Ga P Ga As Ga P Ga As Ga P Ga As Ga P Ga As Ga P Ga As Ga P Ga As Ga P Ga As Ga P Ga As Ga P Ga As Ga P Ga As Ga P Ga As Ga P Ga As Ga P Ga As Ga P Ga As Ga P Ga As Ga P Ga As Ga P Ga As Ga P Al Al N N Ga Ga N N Al Al N N Ga Ga N N Al Al N N Ga Ga N N Al Al N N Ga Ga N N Al Al N N Ga Ga N N Al Al N N Ga Ga N N Al Al N N Ga Ga N N Al Al N N Ga Ga N N Al Al N N Ga Ga N N Al Al N N Ga Ga N N Al Al N N Ga Ga N N Al Al N N Ga Ga N N Al Al N N Ga Ga N N Al Al N N Ga Ga N N Al Al N N Ga Ga N N Al Al N N Ga Ga N N Al Al N N Ga Ga N N Al Al N N Ga Ga N N", "substrate_atoms": 96, "positions_from_the_learned_potential_A": [[-9.78, 4.55, 7.35], [-11.74, 0.17, 6.62], [-11.73, 1.43, 8.74], [-9.78, 2.78, 8.89], [-9.78, 4.15, 10.84], [-11.73, 0.04, 10.78], [-11.74, 1.44, 12.77], [-9.78, 2.78, 12.77], [-9.78, 4.12, 14.72], [-11.74, 0.0, 14.72], [-11.74, 1.44, 16.68], [-9.78, 2.78, 16.68], [-9.78, 4.12, 18.63], [-11.74, 0.0, 18.63], [-11.74, 1.44, 20.59], [-9.78, 2.78, 20.59], [-9.78, 4.12, 22.55], [-11.74, 0.0, 22.55], [-11.71, 1.44, 24.52], [-9.75, 2.79, 24.58], [-9.81, 4.19, 26.55], [-11.78, 5.52, 26.44], [-12.17, 0.94, 28.65], [-9.57, 3.25, 28.75], [-5.87, 4.55, 7.35], [-7.82, 0.17, 6.62], [-7.82, 1.43, 8.74], [-5.86, 2.78, 8.89], [-5.86, 4.15, 10.84], [-7.82, 0.04, 10.78], [-7.82, 1.44, 12.77], [-5.87, 2.78, 12.77], [-5.87, 4.12, 14.72], [-7.82, 0.0, 14.72], [-7.82, 1.44, 16.68], [-5.87, 2.78, 16.68], [-5.87, 4.12, 18.63], [-7.82, 0.0, 18.63], [-7.82, 1.44, 20.59], [-5.87, 2.78, 20.59], [-5.87, 4.12, 22.55], [-7.82, 0.0, 22.55], [-7.82, 1.42, 24.54], [-5.9, 2.8, 24.55], [-5.88, 4.04, 26.57], [-7.81, 0.02, 26.57], [-7.93, 1.38, 28.6], [-5.73, 2.66, 28.63], [-1.96, 4.55, 7.35], [-3.91, 0.17, 6.62], [-3.91, 1.43, 8.74], [-1.95, 2.78, 8.89], [-1.95, 4.15, 10.84], [-3.91, 0.04, 10.78], [-3.91, 1.44, 12.77], [-1.96, 2.78, 12.77], [-1.96, 4.12, 14.72], [-3.91, 0.0, 14.72], [-3.91, 1.44, 16.68], [-1.96, 2.78, 16.68], [-1.96, 4.12, 18.63], [-3.91, 0.0, 18.63], [-3.91, 1.44, 20.59], [-1.96, 2.78, 20.59], [-1.96, 4.12, 22.55], [-3.91, 0.0, 22.55], [-3.96, 1.44, 24.5], [-1.97, 2.74, 24.43], [-1.95, 4.21, 26.25], [-3.97, 5.52, 26.45], [-3.54, 1.27, 28.41], [-1.98, 2.85, 28.1], [-13.69, 4.55, 7.35], [-15.65, 0.17, 6.62], [-15.64, 1.43, 8.74], [-13.69, 2.78, 8.89], [-13.69, 4.15, 10.84], [-15.65, 0.04, 10.78], [0.0, 1.44, 12.77], [-13.69, 2.78, 12.77], [-13.69, 4.12, 14.72], [0.0, 0.0, 14.72], [0.0, 1.44, 16.68], [-13.69, 2.78, 16.68], [-13.69, 4.12, 18.63], [0.0, 0.0, 18.63], [0.0, 1.44, 20.59], [-13.69, 2.78, 20.59], [-13.69, 4.12, 22.55], [0.0, 0.0, 22.55], [-0.0, 1.41, 24.49], [-13.7, 2.73, 24.41], [-13.69, 4.1, 26.28], [-15.62, 0.02, 26.44], [-15.64, 1.65, 28.34], [-13.57, 2.75, 28.16], [-10.07, 2.76, 46.94], [-12.68, 1.31, 46.94], [-8.31, 2.89, 47.14], [-10.91, 1.18, 47.14], [-12.8, 3.9, 45.68], [-10.19, 0.17, 45.68], [-10.8, 3.88, 45.64], [-8.2, 0.2, 45.64], [-10.18, 2.95, 44.05], [-12.79, 1.12, 44.05], [-8.25, 2.92, 44.08], [-10.86, 1.16, 44.08], [-12.79, 3.89, 42.52], [-10.18, 0.19, 42.52], [-10.79, 3.87, 42.52], [-8.19, 0.2, 42.52], [-10.18, 2.95, 40.98], [-12.79, 1.12, 40.98], [-8.25, 2.91, 40.98], [-10.86, 1.17, 40.98], [-12.8, 3.89, 39.42], [-10.19, 0.19, 39.42], [-10.8, 3.87, 39.42], [-8.19, 0.21, 39.42], [-10.18, 2.95, 37.87], [-12.79, 1.12, 37.87], [-8.25, 2.91, 37.87], [-10.86, 1.17, 37.87], [-12.8, 3.89, 36.32], [-10.19, 0.19, 36.32], [-10.8, 3.87, 36.32], [-8.19, 0.21, 36.32], [-10.19, 2.95, 34.78], [-12.8, 1.12, 34.78], [-8.26, 2.91, 34.76], [-10.87, 1.17, 34.77], [-12.8, 3.89, 33.23], [-10.18, 0.17, 33.25], [-10.8, 3.87, 33.22], [-8.19, 0.22, 33.24], [-10.18, 2.92, 31.72], [-12.76, 1.09, 31.71], [-8.26, 2.96, 31.69], [-10.85, 1.15, 31.73], [-12.84, 3.82, 30.08], [-10.29, 0.28, 30.07], [-10.67, 3.75, 30.06], [-8.27, 0.33, 30.19], [-15.29, 2.76, 46.94], [-2.25, 1.31, 46.94], [-13.52, 2.89, 47.14], [-0.48, 1.18, 47.14], [-2.36, 3.9, 45.68], [-15.4, 0.17, 45.68], [-0.37, 3.88, 45.64], [-13.41, 0.2, 45.64], [-15.39, 2.95, 44.05], [-2.35, 1.12, 44.05], [-13.47, 2.92, 44.08], [-0.43, 1.16, 44.08], [-2.36, 3.89, 42.52], [-15.4, 0.19, 42.52], [-0.36, 3.87, 42.52], [-13.4, 0.2, 42.52], [-15.4, 2.95, 40.98], [-2.36, 1.12, 40.98], [-13.47, 2.91, 40.98], [-0.43, 1.17, 40.98], [-2.36, 3.89, 39.42], [-15.4, 0.19, 39.42], [-0.37, 3.87, 39.42], [-13.41, 0.21, 39.42], [-15.4, 2.95, 37.87], [-2.36, 1.12, 37.87], [-13.47, 2.91, 37.87], [-0.43, 1.17, 37.87], [-2.36, 3.89, 36.32], [-15.4, 0.19, 36.32], [-0.37, 3.87, 36.32], [-13.41, 0.21, 36.32], [-15.4, 2.95, 34.8], [-2.35, 1.13, 34.76], [-13.47, 2.9, 34.77], [-0.44, 1.17, 34.78], [-2.34, 3.9, 33.19], [-15.42, 0.19, 33.22], [-0.37, 3.88, 33.28], [-13.42, 0.19, 33.23], [-15.37, 3.0, 31.72], [-2.34, 1.18, 31.62], [-13.43, 2.88, 31.66], [-0.44, 1.24, 31.71], [-2.17, 4.0, 30.11], [-15.29, 0.22, 30.17], [-0.33, 4.08, 30.4], [-13.27, 0.13, 30.15], [-4.86, 2.76, 46.94], [-7.47, 1.31, 46.94], [-3.09, 2.89, 47.14], [-5.7, 1.18, 47.14], [-7.58, 3.9, 45.68], [-4.97, 0.17, 45.68], [-5.59, 3.88, 45.64], [-2.98, 0.2, 45.64], [-4.96, 2.95, 44.05], [-7.57, 1.12, 44.05], [-3.03, 2.92, 44.08], [-5.64, 1.16, 44.08], [-7.57, 3.89, 42.52], [-4.97, 0.19, 42.52], [-5.58, 3.87, 42.52], [-2.97, 0.2, 42.52], [-4.96, 2.95, 40.98], [-7.57, 1.12, 40.98], [-3.04, 2.91, 40.98], [-5.65, 1.17, 40.98], [-7.58, 3.89, 39.42], [-4.97, 0.19, 39.42], [-5.58, 3.87, 39.42], [-2.98, 0.21, 39.42], [-4.96, 2.95, 37.87], [-7.57, 1.12, 37.87], [-3.04, 2.91, 37.87], [-5.65, 1.17, 37.87], [-7.58, 3.89, 36.32], [-4.97, 0.19, 36.32], [-5.58, 3.87, 36.32], [-2.98, 0.21, 36.32], [-4.96, 2.95, 34.77], [-7.58, 1.13, 34.79], [-3.05, 2.92, 34.73], [-5.65, 1.17, 34.75], [-7.58, 3.92, 33.25], [-4.94, 0.16, 33.27], [-5.58, 3.85, 33.17], [-2.98, 0.23, 33.17], [-4.98, 2.88, 31.66], [-7.63, 1.17, 31.72], [-3.08, 2.95, 31.56], [-5.7, 1.12, 31.64], [-7.81, 4.04, 30.15], [-4.98, 5.5, 30.36], [-5.79, 3.77, 30.04], [-3.13, 0.22, 30.08]], "relaxed_positions_A": [[-9.78, 4.55, 7.35], [-11.74, 0.17, 6.62], [-11.73, 1.43, 8.74], [-9.78, 2.78, 8.89], [-9.78, 4.15, 10.84], [-11.73, 0.04, 10.78], [-11.74, 1.44, 12.77], [-9.78, 2.78, 12.77], [-9.78, 4.12, 14.72], [-11.74, 0.0, 14.72], [-11.74, 1.44, 16.68], [-9.78, 2.78, 16.68], [-9.78, 4.12, 18.63], [-11.74, 0.0, 18.63], [-11.74, 1.44, 20.59], [-9.78, 2.78, 20.59], [-9.78, 4.12, 22.55], [-11.74, 0.0, 22.55], [-11.72, 1.45, 24.52], [-9.76, 2.79, 24.58], [-9.83, 4.17, 26.55], [-11.79, 5.54, 26.44], [-12.17, 0.94, 28.67], [-9.55, 3.25, 28.78], [-5.87, 4.55, 7.35], [-7.82, 0.17, 6.62], [-7.82, 1.43, 8.74], [-5.86, 2.78, 8.89], [-5.86, 4.15, 10.84], [-7.82, 0.04, 10.78], [-7.82, 1.44, 12.77], [-5.87, 2.78, 12.77], [-5.87, 4.12, 14.72], [-7.82, 0.0, 14.72], [-7.82, 1.44, 16.68], [-5.87, 2.78, 16.68], [-5.87, 4.12, 18.63], [-7.82, 0.0, 18.63], [-7.82, 1.44, 20.59], [-5.87, 2.78, 20.59], [-5.87, 4.12, 22.55], [-7.82, 0.0, 22.55], [-7.83, 1.41, 24.54], [-5.9, 2.79, 24.54], [-5.87, 4.03, 26.57], [-7.81, 0.0, 26.58], [-7.95, 1.39, 28.61], [-5.72, 2.65, 28.65], [-1.96, 4.55, 7.35], [-3.91, 0.17, 6.62], [-3.91, 1.43, 8.74], [-1.95, 2.78, 8.89], [-1.95, 4.15, 10.84], [-3.91, 0.04, 10.78], [-3.91, 1.44, 12.77], [-1.96, 2.78, 12.77], [-1.96, 4.12, 14.72], [-3.91, 0.0, 14.72], [-3.91, 1.44, 16.68], [-1.96, 2.78, 16.68], [-1.96, 4.12, 18.63], [-3.91, 0.0, 18.63], [-3.91, 1.44, 20.59], [-1.96, 2.78, 20.59], [-1.96, 4.12, 22.55], [-3.91, 0.0, 22.55], [-3.95, 1.45, 24.5], [-1.97, 2.75, 24.43], [-1.94, 4.22, 26.25], [-3.97, 5.53, 26.45], [-3.51, 1.27, 28.42], [-1.96, 2.87, 28.12], [-13.69, 4.55, 7.35], [-15.65, 0.17, 6.62], [-15.64, 1.43, 8.74], [-13.69, 2.78, 8.89], [-13.69, 4.15, 10.84], [-15.65, 0.04, 10.78], [0.0, 1.44, 12.77], [-13.69, 2.78, 12.77], [-13.69, 4.12, 14.72], [0.0, 0.0, 14.72], [0.0, 1.44, 16.68], [-13.69, 2.78, 16.68], [-13.69, 4.12, 18.63], [0.0, 0.0, 18.63], [0.0, 1.44, 20.59], [-13.69, 2.78, 20.59], [-13.69, 4.12, 22.55], [0.0, 0.0, 22.55], [0.0, 1.41, 24.49], [-13.7, 2.73, 24.41], [-13.69, 4.11, 26.28], [-15.62, 0.04, 26.44], [-15.63, 1.65, 28.38], [-13.55, 2.77, 28.18], [-10.06, 2.77, 46.98], [-12.67, 1.32, 46.98], [-8.29, 2.9, 47.18], [-10.9, 1.19, 47.18], [-12.78, 3.91, 45.73], [-10.17, 0.18, 45.73], [-10.79, 3.89, 45.68], [-8.18, 0.21, 45.68], [-10.16, 2.96, 44.1], [-12.77, 1.13, 44.1], [-8.24, 2.93, 44.12], [-10.84, 1.17, 44.12], [-12.77, 3.9, 42.57], [-10.17, 0.2, 42.57], [-10.78, 3.88, 42.57], [-8.17, 0.21, 42.57], [-10.17, 2.96, 41.02], [-12.77, 1.13, 41.02], [-8.24, 2.91, 41.02], [-10.85, 1.18, 41.02], [-12.78, 3.9, 39.47], [-10.17, 0.19, 39.47], [-10.78, 3.87, 39.47], [-8.18, 0.22, 39.47], [-10.17, 2.96, 37.91], [-12.77, 1.13, 37.91], [-8.24, 2.91, 37.91], [-10.85, 1.18, 37.91], [-12.78, 3.9, 36.36], [-10.17, 0.19, 36.36], [-10.78, 3.87, 36.36], [-8.18, 0.22, 36.36], [-10.18, 2.96, 34.81], [-12.79, 1.13, 34.81], [-8.25, 2.93, 34.81], [-10.85, 1.17, 34.83], [-12.79, 3.9, 33.25], [-10.17, 0.18, 33.28], [-10.79, 3.88, 33.26], [-8.18, 0.23, 33.28], [-10.18, 2.94, 31.74], [-12.75, 1.1, 31.73], [-8.26, 2.98, 31.73], [-10.83, 1.17, 31.78], [-12.84, 3.84, 30.1], [-10.29, 0.31, 30.09], [-10.66, 3.77, 30.08], [-8.27, 0.35, 30.22], [-15.28, 2.77, 46.98], [-2.24, 1.32, 46.98], [-13.51, 2.9, 47.18], [-0.47, 1.19, 47.18], [-2.35, 3.91, 45.73], [-15.39, 0.18, 45.73], [-0.36, 3.89, 45.68], [-13.4, 0.21, 45.68], [-15.38, 2.96, 44.1], [-2.34, 1.13, 44.1], [-13.45, 2.93, 44.12], [-0.41, 1.17, 44.12], [-2.34, 3.9, 42.57], [-15.38, 0.2, 42.57], [-0.35, 3.88, 42.57], [-13.39, 0.21, 42.57], [-15.38, 2.96, 41.02], [-2.34, 1.13, 41.02], [-13.45, 2.91, 41.02], [-0.41, 1.18, 41.02], [-2.35, 3.9, 39.47], [-15.39, 0.19, 39.47], [-0.35, 3.87, 39.47], [-13.39, 0.22, 39.47], [-15.38, 2.96, 37.91], [-2.34, 1.13, 37.91], [-13.45, 2.91, 37.91], [-0.41, 1.18, 37.91], [-2.35, 3.9, 36.36], [-15.39, 0.19, 36.36], [-0.35, 3.87, 36.36], [-13.39, 0.22, 36.36], [-15.39, 2.95, 34.83], [-2.34, 1.13, 34.79], [-13.46, 2.91, 34.82], [-0.43, 1.18, 34.84], [-2.32, 3.9, 33.21], [-15.41, 0.2, 33.26], [-0.35, 3.89, 33.34], [-13.4, 0.2, 33.27], [-15.37, 3.0, 31.75], [-2.33, 1.18, 31.64], [-13.42, 2.89, 31.71], [-0.44, 1.25, 31.78], [-2.15, 4.01, 30.13], [-15.29, 0.23, 30.19], [-0.33, 4.09, 30.46], [-13.25, 0.14, 30.2], [-4.84, 2.77, 46.98], [-7.45, 1.32, 46.98], [-3.07, 2.9, 47.18], [-5.68, 1.19, 47.18], [-7.57, 3.91, 45.73], [-4.96, 0.18, 45.73], [-5.57, 3.89, 45.68], [-2.97, 0.21, 45.68], [-4.95, 2.96, 44.1], [-7.56, 1.13, 44.1], [-3.02, 2.93, 44.12], [-5.63, 1.17, 44.12], [-7.56, 3.9, 42.57], [-4.95, 0.2, 42.57], [-5.56, 3.88, 42.57], [-2.96, 0.21, 42.57], [-4.95, 2.96, 41.02], [-7.56, 1.13, 41.02], [-3.02, 2.91, 41.02], [-5.63, 1.18, 41.02], [-7.56, 3.9, 39.47], [-4.96, 0.19, 39.47], [-5.57, 3.87, 39.47], [-2.96, 0.22, 39.47], [-4.95, 2.96, 37.91], [-7.56, 1.13, 37.91], [-3.02, 2.91, 37.91], [-5.63, 1.18, 37.91], [-7.56, 3.9, 36.36], [-4.96, 0.19, 36.36], [-5.57, 3.87, 36.36], [-2.96, 0.22, 36.36], [-4.95, 2.96, 34.8], [-7.57, 1.14, 34.82], [-3.04, 2.93, 34.78], [-5.64, 1.17, 34.8], [-7.57, 3.93, 33.28], [-4.93, 0.18, 33.28], [-5.57, 3.86, 33.21], [-2.97, 0.23, 33.21], [-4.97, 2.9, 31.68], [-7.62, 1.19, 31.75], [-3.08, 2.96, 31.6], [-5.7, 1.13, 31.69], [-7.81, 4.05, 30.16], [-4.98, 5.55, 30.34], [-5.79, 3.79, 30.07], [-3.12, 0.23, 30.11]], "largest_force_eV_per_A": 0.049}, "run_times": ["structure search with the learned potential PET-MAD and D3 (240 atoms): 491 s on 16 vCPUs (Intel Xeon).", "r²SCAN+rVV10 potentials and edges of a bulk crystal in our DFT code, 2 runs (4 to 8 atoms): 5 to 7 s each on 16 vCPUs (AMD EPYC, Intel Xeon).", "HSE06 band edges of a bulk crystal in our DFT code, 2 runs (4 to 8 atoms): 6 to 7 s each on 16 vCPUs (AMD EPYC).", "r²SCAN+rVV10 relaxation of a slab in our DFT code, 7 runs (96 to 240 atoms): 177 to 4,311 s each on 16 vCPUs (Intel Xeon).", "r²SCAN+rVV10 single point of a slab in our DFT code, 7 runs (96 to 240 atoms): 78 to 808 s each on 16 vCPUs (Intel Xeon)."]}